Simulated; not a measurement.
{"material": "P6/mmm LaCu₂(10-10) on I4/mmm Bi₂O₂Te(101)", "family": "metals on semiconductors and insulators", "design": {"substrate": "Bi2O2Te", "film": "LaCu2", "fit": 1}, "method": "One abrupt interface between two stoichiometric slabs in vacuum, at 0 K, with the film strained to the substrate. Indices are on the axes of each space group's standard setting. Each crystal was relaxed beforehand in r²SCAN+rVV10 in VASP. The learned potential PET-MAD ranked its faces and endings, and with D3 chose the arrangement, and but for magnetic metals and some other magnets set the film's thinning and inner displacements and each slab's far face, which DFT holds as they are. r²SCAN+rVV10 in our DFT code (PAW, 480 eV, dipole correction) relaxed up to 6 Å on each side of the interface, and the same atoms of each slab alone, for up to three pairs of endings. The values are those of the pair with the highest work of separation less the cost of its two cuts, which is the potential's less what the bare slabs gain in DFT. Band edges are those of the unstrained bulk crystals in HSE06, plus any spin–orbit shift, lined up by the atoms' potentials in each slab's middle, and followed to the interface along any field there. The spin–orbit shifts of Bi₂O₂Te are HSE06's own, on that build. They're how far the whole zone's edges move, against the mean potential, when the coupling is turned on.", "check_against_measurements": {"summary": "The barriers were compared with published measurements on 249 pairs, whatever face was measured and with a pair's two barriers related by its measured gap, and were 0.45 eV off for electrons and 0.53 for holes (root mean square), with the largest misses on wide gaps. Their differences between two substrates under one metal beat predicting none, though for electrons only narrowly without the gaps of over 5 eV, but those between two metals on one substrate didn't: they were 0.44 eV off against 0.38, though 70% of those measured at 0.2 eV or more had the right sign. The works were compared with those of 62 pairs, mostly from liquid drops on ceramics or glass and then raised by 28% (the median by which the solid metals' calculated surface energies exceed their liquids' measured surface tensions), and were 0.76 J/m² too high on average, most of all on nitrides, SiC and diamond, and their differences were worse than predicting none (1.04 against 0.54 J/m²). The dipole is unchecked. Where two metals' barriers were calculated to differ by 0.65 eV or more, the measured difference was typically a third of that, so a ranking of metals is the calculation's, and may not hold in real contacts. The 25 electron barriers that were calculated at 0.6 eV or less, with 1.5 eV or more for holes, were 0.5 eV too low on average. About a fifth of the library was added after this comparison: most of its magnets, ordered alloys and semimetals, every crystal of over 24 atoms, and those with Pr, Nd or a noble gas. Eleven electron barriers with those metals, seven of them Cr's, were then 0.77 eV off, or 0.43 without Cr on BN, which was 2.2 eV too low. Three more were stopped unfinished.", "properties": {"electron barrier": {"bar": "missed, with an error in a change of substrate of 0.63 eV, against a bar of 0.40 and 1.31 for predicting no change", "least_change_taken_as_resolved": "0.65 eV"}, "hole barrier": {"bar": "missed, with an error in a change of substrate of 0.80 eV, against a bar of 0.40 and 1.71 for predicting no change", "least_change_taken_as_resolved": "0.8 eV"}}, "failed": {"a barrier's change between two metals on one substrate": "an error of 0.44 eV, against a bar of 0.40 and 0.38 for predicting no change", "work of separation": "an error in a change of 1.04 J/m², against a bar of 0.45 and 0.54 for predicting no change"}}, "known_limit": "Against measurements of liquid metals on crystals with a gap, this method's works of separation did worse than predicting no change. They are those of ideal, clean faces, and can be many times the measured ones, above all on diamond, SiC and nitrides. Our DFT code often warns that a k-mesh, which is shifted off Γ, lacks the crystal's symmetry. For 107 bulk crystals with that warning, the HSE06 gaps were within 0.1 eV of VASP's. Its effect on the slabs is untested.", "warnings": ["Nothing tests how far the two crystals would react in time, or whether this interface could be grown. Other faces, endings or oxygen contents can give very different values."], "caution": "Some of these results are doubtful; see the notes after them.", "substrate": {"formula": "Bi2O2Te", "space_group": "I4/mmm", "lattice_lengths_A": [3.98, 3.98, 12.696], "face": "(101)", "cells_in_the_ending": 1, "outer_planes_before_relaxing": "Bi, O at 0.4 Å, Te at 1.3 Å, O at 2.3 Å", "on_the_relaxed_bare_face": "each element's outermost atom lies at a depth of 0.0 Å for Bi, 0.2 Å for O and 0.9 Å for Te", "hse06_gap_eV": 0.1, "r2scan_rvv10_gap_without_spin_orbit_coupling_eV": 0.18, "spin_orbit_coupling_included": true, "bare_ionisation_energy_eV": 4.17, "bare_electron_affinity_eV": 4.07}, "film": {"formula": "LaCu2", "space_group": "P6/mmm", "lattice_lengths_A": [4.283, 4.283, 3.848], "face": "(10-10)", "cells_in_the_ending": 1, "outer_planes_before_relaxing": "La, Cu at 1.2 Å, Cu at 2.5 Å", "on_the_relaxed_bare_face": "each element's outermost atom lies at a depth of 0.0 Å for La and 0.9 Å for Cu", "note": "The lattice lengths are the unstrained crystal's, and the bare levels the strained film's.", "bare_work_function_eV": 2.81}, "fit": "3 cells of LaCu₂(10-10) on 2 of Bi₂O₂Te(101), with [0001] along [010], in 53.0 Å² and 96 atoms; the film is strained by +3.5% and +3.4% in the plane and −4.0% along its normal", "values": {"electron_barrier_eV": null, "hole_barrier_eV": null, "work_of_separation_J_per_m2": 2.35, "shortest_distance_across_A": 2.24, "interface_dipole_eV": null}, "standard_errors": {"electron_barrier_eV": null, "hole_barrier_eV": null, "interface_dipole_eV": null}, "definitions": {"electron_barrier_eV": "The substrate's conduction edge less the Fermi level.", "hole_barrier_eV": "The Fermi level less the substrate's valence edge.", "work_of_separation_J_per_m2": "The energy to part the interface into two relaxed slabs, with the film still strained.", "shortest_distance_across_A": "The shortest distance between an atom of the substrate and one of the film.", "interface_dipole_eV": "How far joining raises the film's levels against the substrate's, from where a common vacuum level puts them.", "standard_errors": "Rough allowances for tied endings, a field in a slab, charge in r²SCAN's bands or a semimetal's gap on the k-mesh. They aren't statistical, and leave out the method's own error."}, "search": ["the learned potential PET-MAD, with D3's dispersion, relaxed 30 placings of 3 pairs of endings, and has a work of separation of 2.51 J/m² for this one", "Bi₂O₂Te ends, before relaxing and in one cell of its face, in Bi, O at 0.4 Å, Te at 1.3 Å, O at 2.3 Å", "LaCu₂ ends, before relaxing and in one cell of its face, in La, Cu at 1.2 Å, Cu at 2.5 Å"], "other_endings": null, "bonding": "shortest distance across 2.24 Å (La–O, the film's atom first); contacts within 1.17 times their covalent radii and 0.7 Å of both atoms' shortest: La–O 5.7 per nm² at 2.24–2.28 Å, Cu–Te 1.9 per nm² at 2.86 Å, Cu–Bi 3.8 per nm² at 3.09–3.13 Å, La–Bi 3.8 per nm² at 3.27 Å, La–Te 3.8 per nm² at 3.28 Å", "structure": {"cell_A": [[3.98, 0.0, 0.0], [0.0, 13.305, 0.0], [0.0, 0.0, 50.4]], "symbols": "Bi O Te O Bi Bi O Te O Bi Bi O Te O Bi Bi O Te O Bi Bi O Te O Bi Bi O Te O Bi Bi O Te O Bi Bi O Te O Bi Bi O Te O Bi Bi O Te O Bi Bi O Te O Bi Bi O Te O Bi Cu Cu La Cu Cu La Cu Cu La Cu Cu La Cu Cu La Cu Cu La Cu Cu La Cu Cu La Cu Cu La Cu Cu La Cu Cu La Cu Cu La", "substrate_atoms": 60, "positions_from_the_learned_potential_A": [[3.97, 1.5, 7.08], [1.99, 2.65, 7.33], [0.0, 5.94, 8.01], [3.98, 2.26, 9.12], [1.99, 3.42, 9.35], [3.98, 0.48, 10.67], [1.99, 1.7, 10.98], [0.0, 4.76, 11.91], [0.0, 1.14, 12.86], [1.99, 2.31, 13.23], [1.99, 6.02, 14.4], [1.99, 0.54, 14.76], [0.0, 3.57, 15.71], [1.99, 6.6, 16.66], [1.99, 1.12, 17.03], [1.99, 4.83, 18.19], [0.0, 6.0, 18.56], [0.0, 2.38, 19.51], [1.99, 5.41, 20.46], [0.0, 6.58, 20.83], [1.99, 3.64, 21.99], [0.0, 4.81, 22.36], [3.98, 1.19, 23.29], [1.99, 4.38, 24.18], [3.98, 5.43, 24.51], [1.98, 2.66, 25.76], [3.98, 3.74, 25.89], [0.01, 0.15, 27.0], [2.01, 1.12, 29.5], [2.01, 3.26, 28.84], [1.98, 8.15, 7.08], [3.98, 9.3, 7.33], [1.99, 12.59, 8.01], [1.99, 8.91, 9.12], [3.98, 10.07, 9.35], [1.99, 7.13, 10.67], [0.0, 8.35, 10.98], [1.99, 11.41, 11.91], [1.99, 7.79, 12.86], [0.0, 8.96, 13.23], [3.98, 12.67, 14.4], [0.0, 7.19, 14.76], [1.99, 10.22, 15.71], [0.0, 13.25, 16.66], [0.0, 7.77, 17.03], [3.98, 11.48, 18.19], [1.99, 12.66, 18.56], [1.99, 9.03, 19.51], [0.0, 12.06, 20.46], [1.99, 13.23, 20.83], [3.98, 10.29, 21.99], [1.99, 11.47, 22.36], [1.99, 7.94, 23.47], [0.0, 10.89, 24.32], [1.99, 12.13, 24.54], [0.0, 9.34, 25.96], [1.99, 10.41, 26.17], [2.0, 7.08, 28.99], [0.01, 10.1, 28.16], [2.0, 11.55, 28.29], [2.0, 11.76, 43.32], [2.0, 9.54, 42.39], [0.01, 11.76, 41.17], [1.99, 0.68, 39.97], [2.0, 11.77, 38.83], [0.01, 0.68, 37.62], [2.0, 11.77, 36.41], [2.0, 9.57, 35.25], [3.98, 11.73, 33.99], [1.99, 0.59, 32.86], [1.99, 11.65, 31.55], [0.01, 0.74, 30.45], [2.0, 7.32, 43.32], [2.0, 5.1, 42.39], [0.01, 7.33, 41.17], [1.99, 9.55, 39.97], [2.0, 7.33, 38.83], [0.01, 9.55, 37.62], [2.0, 7.33, 36.41], [2.0, 5.11, 35.34], [0.0, 7.39, 34.1], [2.0, 9.53, 32.79], [2.0, 7.32, 31.72], [0.0, 9.37, 30.32], [2.0, 2.89, 43.32], [2.0, 0.67, 42.39], [0.01, 2.89, 41.17], [1.99, 5.11, 39.97], [2.0, 2.9, 38.83], [0.01, 5.11, 37.62], [2.0, 2.9, 36.41], [2.0, 0.66, 35.29], [0.01, 2.84, 34.14], [2.0, 5.16, 32.95], [2.0, 2.93, 31.88], [0.01, 5.14, 30.71]], "relaxed_positions_A": [[3.97, 1.5, 7.08], [1.99, 2.65, 7.33], [0.0, 5.94, 8.01], [3.98, 2.26, 9.12], [1.99, 3.42, 9.35], [3.98, 0.48, 10.67], [1.99, 1.7, 10.98], [0.0, 4.76, 11.91], [0.0, 1.14, 12.86], [1.99, 2.31, 13.23], [1.99, 6.02, 14.4], [1.99, 0.54, 14.76], [0.0, 3.57, 15.71], [1.99, 6.6, 16.66], [1.99, 1.12, 17.03], [1.99, 4.83, 18.19], [0.0, 6.0, 18.56], [0.0, 2.38, 19.51], [1.99, 5.41, 20.46], [0.0, 6.58, 20.83], [1.99, 3.64, 21.99], [0.0, 4.81, 22.36], [3.98, 1.2, 23.25], [1.99, 4.39, 24.17], [3.98, 5.42, 24.52], [1.99, 2.62, 25.78], [3.98, 3.74, 25.88], [0.0, 0.14, 26.94], [1.99, 1.09, 29.45], [1.99, 3.24, 28.83], [1.98, 8.15, 7.08], [3.98, 9.3, 7.33], [1.99, 12.59, 8.01], [1.99, 8.91, 9.12], [3.98, 10.07, 9.35], [1.99, 7.13, 10.67], [0.0, 8.35, 10.98], [1.99, 11.41, 11.91], [1.99, 7.79, 12.86], [0.0, 8.96, 13.23], [3.98, 12.67, 14.4], [0.0, 7.19, 14.76], [1.99, 10.22, 15.71], [0.0, 13.25, 16.66], [0.0, 7.77, 17.03], [3.98, 11.48, 18.19], [1.99, 12.66, 18.56], [1.99, 9.03, 19.51], [0.0, 12.06, 20.46], [1.99, 13.23, 20.83], [3.98, 10.29, 21.99], [1.99, 11.47, 22.36], [1.99, 7.93, 23.37], [0.0, 10.88, 24.31], [1.99, 12.11, 24.57], [0.0, 9.34, 25.94], [1.99, 10.36, 26.11], [1.99, 7.0, 28.86], [0.0, 10.12, 28.13], [1.99, 11.55, 28.36], [2.0, 11.73, 43.33], [1.99, 9.51, 42.39], [0.01, 11.74, 41.18], [1.99, 0.65, 39.97], [1.99, 11.74, 38.84], [0.0, 0.65, 37.63], [1.99, 11.74, 36.42], [1.99, 9.54, 35.21], [3.98, 11.69, 33.94], [1.99, 0.54, 32.83], [1.99, 11.62, 31.49], [0.0, 0.78, 30.43], [2.0, 7.3, 43.33], [1.99, 5.08, 42.39], [0.01, 7.3, 41.18], [1.99, 9.52, 39.97], [1.99, 7.31, 38.84], [0.0, 9.52, 37.63], [1.99, 7.31, 36.42], [1.99, 5.09, 35.32], [0.0, 7.35, 34.07], [1.99, 9.5, 32.74], [1.99, 7.28, 31.7], [0.0, 9.29, 30.26], [2.0, 2.86, 43.33], [1.99, 0.64, 42.39], [0.01, 2.87, 41.18], [1.99, 5.09, 39.97], [1.99, 2.87, 38.84], [0.0, 5.09, 37.63], [1.99, 2.87, 36.42], [1.99, 0.63, 35.26], [0.0, 2.83, 34.12], [1.99, 5.14, 32.94], [1.99, 2.91, 31.9], [0.0, 5.1, 30.64]], "largest_force_eV_per_A": 0.047}, "notes_on_the_results": {"warnings": ["Spin–orbit coupling may close or invert Bi₂O₂Te's gap, so its edges may be out by a few tenths of an eV.", "The Fermi level has reached r²SCAN's own conduction band, whose carriers hold it back, so the barriers are less sure. The edges are read just behind the relaxed atoms.", "The joined cell has rearranged, moving an atom of O in Bi₂O₂Te by 2.4 Å, and another search could end elsewhere.", "The crystals have begun to react or mix, and the values include that. These atoms have lost at least half of their shortest bonds to their own crystal, and are bonded to the other: 1 O of Bi₂O₂Te (from Bi to La), 1 Bi of Bi₂O₂Te (from O to Cu) and 1 Te of Bi₂O₂Te (from Bi to Cu).", "The comparison with measurements had no search of the whole zone, and took every spin–orbit shift from r²SCAN, so it doesn't test how the edges of Bi₂O₂Te are found here."], "why_null": "Values of electron_barrier_eV, hole_barrier_eV, interface_dipole_eV and other_endings that aren't known to be sound are left out."}, "run_times": ["structure search with the learned potential PET-MAD and D3 (96 atoms): 266 s on 16 vCPUs (AMD EPYC).", "r²SCAN+rVV10 potentials and edges of a bulk crystal in our DFT code (5 atoms): 5 s on 16 vCPUs (Intel Xeon).", "HSE06 band edges of a bulk crystal in our DFT code (5 atoms): 6 s on 16 vCPUs (AMD EPYC).", "r²SCAN+rVV10 relaxation of a slab in our DFT code, 4 runs (36 to 96 atoms): 50 to 332 s each on 16 vCPUs (AMD EPYC, Intel Xeon).", "r²SCAN+rVV10 single point of a slab in our DFT code, 4 runs (36 to 96 atoms): 82 to 639 s each on 16 vCPUs (Intel Xeon).", "r²SCAN+rVV10 relaxation of a slab in our DFT code (36 atoms): 106 s on 16 vCPUs (AMD EPYC).", "r²SCAN+rVV10 single point of a slab in our DFT code (36 atoms): 346 s on 16 vCPUs (Intel Xeon).", "HSE06 band edges of Bi₂O₂Te, at listed points and over the zone, in our DFT code (5 atoms): 12 s on 16 vCPUs (AMD EPYC).", "HSE06 band edges of Bi₂O₂Te over the zone, without and with spin–orbit coupling, each started from r²SCAN, in our DFT code (5 atoms): 234 s on 16 vCPUs (Intel Xeon)."]}